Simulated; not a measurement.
{"formula": "VPt2Al4", "space_group": "R-3m", "property": "plasma frequency and Fermi velocity", "method": {"name": "r²SCAN", "program": "The DFT code and BoltzTraP2 26.3.1", "known_error": "In our tests on 28 metals, its plasma frequencies missed the measured ones by 13% in the median and were mostly too high, most of all in the magnets Fe and FeSn, at 1.7 and 2.6 times the measured."}, "notes": ["BoltzTraP2 interpolated the bands from 213 irreducible k-points. The sums over the Fermi surface are at 300 K, without spin–orbit coupling. The plasma frequency is Drude's, unscreened. All electrons are taken to have one mean free path λ, which isn't calculated. Correlations that make electrons heavier are left out.", "These are the figures of the magnetic order that is given, and can change much with that order.", "The remaining notes are on the crystal's structure and ground state.", "r²SCAN can give a metal moments that are too large, or that the real one lacks, and can choose the wrong order."], "structure": {"cell": {"a": 4.27, "c": 20.547}, "sites": [["V", "3a", 0, 0, 0], ["Pt", "6c", 0, 0, 0.253], ["Al", "6c", 0, 0, 0.1301], ["Al", "6c", 0, 0, 0.3848]], "relaxed_in": "r²SCAN", "starting_structure": "a guess, made by putting other elements into another crystal's structure, and relaxing or resizing it with learned potentials"}, "values": {"plasma_frequency_eV": 4.63, "rms_fermi_velocity_1e5_m_per_s": 5.92, "resistivity_times_mean_free_path_1e-16_ohm_m2": 15.1, "lowest_plasma_frequency_eV": 3.58, "highest_plasma_frequency_eV": 5.07, "resistivity_times_mean_free_path_along_best_axis_1e-16_ohm_m2": 13.0, "resistivity_times_mean_free_path_along_worst_axis_1e-16_ohm_m2": 22.9, "spin_polarisation_of_current_percent": -11}, "ground_state": {"method": "r²SCAN", "program": "dft", "energy_above_hull_meV_per_atom": 0, "magnetic_order": "ferromagnetic"}, "notes_on_the_results": {"notes": ["The plasma frequency is 5.07 eV in the ab plane and 3.58 along c, with a root mean square of 4.63.", "The resistivity times λ is 13.0 × 10⁻¹⁶ Ω m² in the ab plane and 22.9 along c, with a harmonic mean of 15.1.", "The mean plasma frequency is 3.09 eV for the majority spin and 3.44 eV for the minority spin, which add in squares. In these sums the two spins have 0.24 and 0.12 states per eV and atom, with root-mean-square velocities of 4.84 and 7.62 × 10⁵ m/s. With one relaxation time, the current's spin polarisation is 11%, in favour of the minority spin."]}, "run_times": {"this_property": ["r²SCAN single point with band energies, 3 runs (7 atoms, 1,024 k-points, spin-polarised): from 13 s (bands at 98 k-points) to 23 s (bands at 213 k-points) on 16 vCPUs (AMD EPYC), summing to 52 s.", "BoltzTraP2, band interpolation and Boltzmann transport, 2 runs (7 atoms, 10 bands): 15 s (213 irreducible k-points) and 16 s (98 irreducible k-points) on 4 vCPUs (AMD EPYC).", "Together these used 16 vCPU-minutes."]}}